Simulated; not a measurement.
{"film": "amorphous In₂O₃ (in cells of 150 atoms)", "defect": "one H in an oxygen vacancy", "series": "Single H atoms in oxygen vacancies in amorphous In₂O₃ (in cells of 150 atoms), from site to site", "method": "Plane-wave PAW DFT in our DFT code, at the one k-point (¼, ¼, ¼) and at the film's own fixed lattice. r²SCAN found the structures, with the middle of a smooth cutoff at 330 eV in the searches and then at 540 eV. HSE06, DD-PBE0 and HISS are single points at those structures, at 510 eV. DD-PBE0 has 1/ε∞ = 0.238 of exact exchange, by the film's calculated ε∞, and HISS is a double range-separated hybrid. An even number of electrons was relaxed without spin, and then tested for a lower magnetic state in r²SCAN, but in the hybrids only at saddles with a narrow gap. \"HSE06, relaxed\" is no single point, but has each structure converged again in HSE06. At each charge DFT relaxed starting structures about the site, and for a full shell that stayed there a learned potential proposed more. The lowest form at the site was taken, which needn't be the lowest in the cell. Where hops were searched, it then settled, step by step, into any lower minimum that it reaches with its electrons kept, either over less than 0.2 eV or, if that minimum is no hop away, by a way no higher than its lowest hop. Values are for the settled form unless they say otherwise. Only forms with the H on metal were searched, and a hydroxyl beside trapped electrons may lie lower, as one did by 1.1 eV in r²SCAN in a cell of amorphous SnO₂. Further electrons count as the defect's if a metal within 4.2 Å of the H has a good share of them, so their trap may be a new bond beside it. Some starts at −1 moved metals, an O or the H by 1 to 3 Å to make room for one, and how fast such a form arises is unknown. The learned potential followed up only the first round of those starts, and only where that gave a new or lower form. A hop moves an O or H by over 1.5 Å to another site, or changes what an H is bonded to. It keeps any trapped electrons at every minimum and saddle on its way, and in r²SCAN has a barrier back of at least 0.15 eV. Its barrier is r²SCAN's highest saddle over the start, with no zero-point energy or correction for images. Where it has several, those within 0.1 eV of that one were tested too, and some lower ones, as where its prefactor is large. Its rate adds the waiting time over any of them that lengthens the wait by a quarter or more in some method. An untested one may still be the slowest. A rate is along that one way, and counts no time in any minimum but the start. A hop's end may fall further. A single hop may be undone, so these aren't the activation energies of diffusion. Climbing-image nudged elastic bands (NEBs) ran towards the likeliest neighbouring minima. A saddle was sought at each hump, and any that converged was relaxed down both sides, until saddles, or NEBs with no hump, joined the two ends, or a few rounds had run. The lowest hops found are given, with each sort of end in turn. Rates are from harmonic transition-state theory with quantum modes and no thermal expansion, times Skodje and Truhlar's tunnelling factor for a parabolic barrier. A prefactor is one saddle's rate divided by exp(−barrier/kT), so it includes the zero-point energy, which the barrier leaves out. Every method's rate has r²SCAN's prefactor, in which any other mode within 15 cm⁻¹ of zero counts as 15. The modes are the whole cell's, at the lower cutoff. Structures and charges are r²SCAN's. A metal counts as bonded to O and to H within 2.65 and 2.45 Å for In. A bond to O is broken or made if it passes that by 0.15 Å on both sides. Coordinates are in Å from the O, the vacant site, the H or the middle of two H.", "film's_making": "The film is modelled by 6 cubic and periodic cells of 150 atoms, with no surface and no hydrogen of their own. They're fully oxidised (In at +3), so no cation dopes them, and they have no carriers. A learned potential cooled each from a melt, at 30 K/ps from 1,900 to 700 K, at no pressure. 6 more of this film's cells were dropped for beginning to crystallise. r²SCAN relaxed the cells to zero pressure, though a cube keeps a shear stress, mostly of 1 to 2 GPa, and aged them: it put a vacancy (neutral, and +2) or a proton at each O, or a hydride beside each metal atom, relaxed, undid that and relaxed again, and kept forms that were over 0.04 eV lower with no O–O or metal–metal bond. A wider search can still find lower ones. A sputtered or ALD film isn't made so, and its structure may differ.", "known_errors": "A random sample of defects was repeated, across some tens of amorphous oxides of In or Sn with various other cations. At the same structures, 55 r²SCAN barriers differed in VASP by 0.04 eV (root mean square; 5% of their mean). Against the RPA at the same structures, 227 barriers differed by 14% of their mean in r²SCAN, 8% in HSE06, 7% in DD-PBE0 and 18% in HISS (root mean squares). On average r²SCAN's were 7% lower, and HISS's 7% higher. The following tests are of the same methods in amorphous In–Ga–Zn oxides, and not in this film. At 34 sites r²SCAN's search was repeated with twice the effort and another seed. Of their 50 lowest barriers, 37 stayed within 0.05 eV. The rest moved by a median of 24%, and three several-fold, mostly as the defect began in another form. At the full cutoff and with opposite finite differences, 12 hops' r²SCAN prefactors moved by 0.08 of a decade (root mean square; 20%), but the harmonic approximation itself wasn't tested. Converged again in cells eight times as large, in r²SCAN at the lower cutoff, 61 barriers moved by 0.10 eV (root mean square; 12% of their mean), and most where the defect rearranges the film widely. Nine more had saddles whose filled level lay over r²SCAN's conduction edge or within 0.3 eV of it, and at least four of those ionised. Even with their electrons kept at the defect, the nine fell by 25% on average (17% in HSE06 at those structures), and two by over 75%.", "lab_check": "Nothing that this method gives for defects in this film has been checked against measurements. Against six measured amorphous oxides with Sn or Mg, HSE06's gaps were on average 31% too narrow, and HISS's and DD-PBE0's 12 and 15% off (root mean squares). What follows is of the same method in oxides of In, Ga and Zn alone. We found no measured barrier or rate that is known to be this defect's, so these values are unchecked. Models of films' anneals and transistors' drift that were built on like calculations have missed their tests against measurements.", "cell": {"atoms": "In60 O90", "side_Å": 12.49, "film's_density_g/cm³": 7.01}, "site": "cell 1, site 76 (In4), an O that was chosen at random, apart from its cell's others", "charges": [{"charge": "+1", "start": {"vacant_O_site_in_the_perfect_film": {"its_metals_(and_how_many_O_each_has)": "In at 2.13 Å (5 O), In at 2.18 Å (6 O), In at 2.28 Å (6 O), In at 2.44 Å (5 O)", "Bader_charge_e": -1.32, "electron's_potential_energy_over_the_mean_at_O_eV": 0.27}, "hydrogen_is": "H on metal", "hydrogen": [{"nearest_O_Å": 2.661, "its_metals": "In at 1.89 Å (4 O), In at 2.09 Å (5 O)", "Bader_charge_e": -0.49}]}, "search": "36 relaxations at neighbouring places, 8 NEBs and 8 saddles", "ionising": "It can give electrons to the conduction band, as it becomes a hydroxyl. In r²SCAN the lowest such way found has its top 1.23 eV over the start. That is only an upper bound, and has no rate, since the band lies well over its true edge at this k-point.", "hops": [{"hop": "H moves among the metals", "saddles_on_the_way": 1, "H_moves_Å": [3.16], "film's_change": {"furthest_move": "O by 1.45 Å", "move_over_0.5_Å": "1 O"}, "saddle": {"its_unstable_mode_moves_most": "H", "hydrogen": [{"nearest_O_Å": 2.236, "its_metals": "In at 1.77 Å (4 O), In at 1.89 Å (5 O)", "Bader_charge_e": -0.37}], "atoms_within_3.5_Å_of_the_moving_H_xyz": "H 0.00 0.00 0.00; In 0.13 1.72 0.38; In -1.72 -0.48 -0.62; O 2.10 0.67 0.37; O -0.72 -2.12 0.01; O -1.87 1.66 -0.51; O 1.18 -1.14 -2.38; O -2.28 -0.59 1.93; In 2.72 -1.06 -0.88; O -1.58 -0.48 -2.72; O 0.32 0.57 3.16; In -0.99 -2.34 2.05; In 2.20 -0.33 2.41; In 0.06 -2.97 -1.62; O 1.26 -2.25 2.36", "imaginary_wavenumber_cm⁻¹": 261}, "end": {"hydrogen_is": "H on metal", "hydrogen": [{"nearest_O_Å": 2.464, "its_metals": "In at 1.89 Å (4 O), In at 2.13 Å (4 O), In at 2.24 Å (5 O)", "Bader_charge_e": -0.46}]}, "end_over_the_start_eV": {"r²SCAN": 0.6, "HSE06": 0.63, "DD-PBE0": 0.63, "HISS": 0.77, "HSE06, relaxed": 0.63}, "barrier_eV": {"r²SCAN": 0.93, "HSE06": 0.89, "DD-PBE0": 0.9, "HISS": 0.94, "HSE06, relaxed": 0.89}, "barrier's_range_across_methods": {"eV": 0.05, "percent_of_their_mean": 5}, "zero-point_change_eV": 0.01, "rates": {"100 °C": {"prefactor_THz": 8.0, "log10_of_the_rate_per_second": {"r²SCAN": 0.3, "HSE06": 0.9, "DD-PBE0": 0.8, "HISS": 0.2, "HSE06, relaxed": 0.9}, "range_in_decades": 0.7, "H's_rate_over_D's": 1.0}, "250 °C": {"prefactor_THz": 11.0, "log10_of_the_rate_per_second": {"r²SCAN": 4.1, "HSE06": 4.4, "DD-PBE0": 4.4, "HISS": 4.0, "HSE06, relaxed": 4.5}, "range_in_decades": 0.5, "H's_rate_over_D's": 1.1}, "400 °C": {"prefactor_THz": 12.0, "log10_of_the_rate_per_second": {"r²SCAN": 6.1, "HSE06": 6.4, "DD-PBE0": 6.4, "HISS": 6.1, "HSE06, relaxed": 6.4}, "range_in_decades": 0.4, "H's_rate_over_D's": 1.2}}}, {"hop": "H moves among the metals", "saddles_on_the_way": 1, "H_moves_Å": [4.16], "film's_change": {"furthest_move": "O by 1.81 Å", "move_over_0.5_Å": "2 O", "bonds_broken": "1 In–O", "bonds_made": "1 In–O"}, "saddle": {"its_unstable_mode_moves_most": "H", "hydrogen": [{"nearest_O_Å": 2.168, "its_metals": "In at 1.82 Å (4 O), In at 2.17 Å (5 O)", "Bader_charge_e": -0.36}], "atoms_within_3.5_Å_of_the_moving_H_xyz": "H 0.00 0.00 0.00; In -1.77 -0.38 0.20; O 1.08 -1.17 -1.47; In -0.07 1.66 1.40; O 1.83 0.67 1.36; O -1.17 -0.17 2.22; O -1.73 -0.48 -1.89; O -1.93 1.78 0.31; In -0.06 0.54 -2.68; In 2.58 -1.01 0.12; In -0.13 -2.82 -0.80; O 1.50 -3.05 0.53", "imaginary_wavenumber_cm⁻¹": 378}, "end": {"hydrogen_is": "H on metal", "hydrogen": [{"nearest_O_Å": 2.302, "its_metals": "In at 1.78 Å (4 O), In at 1.87 Å (4 O)", "Bader_charge_e": -0.41}]}, "end_over_the_start_eV": {"r²SCAN": 0.32, "HSE06": 0.4, "DD-PBE0": 0.39, "HISS": 0.54, "HSE06, relaxed": 0.39}, "barrier_eV": {"r²SCAN": 2.03, "HSE06": 2.21, "DD-PBE0": 2.2, "HISS": 2.56, "HSE06, relaxed": 2.21}, "barrier's_range_across_methods": {"eV": 0.53, "percent_of_their_mean": 24}, "zero-point_change_eV": -0.06, "rates": {"100 °C": {"prefactor_THz": 36.0, "log10_of_the_rate_per_second": {"r²SCAN": -13.8, "HSE06": -16.3, "DD-PBE0": -16.1, "HISS": -21.0, "HSE06, relaxed": -16.2}, "range_in_decades": 7.2, "H's_rate_over_D's": 1.3}, "250 °C": {"prefactor_THz": 29.0, "log10_of_the_rate_per_second": {"r²SCAN": -6.1, "HSE06": -7.8, "DD-PBE0": -7.7, "HISS": -11.2, "HSE06, relaxed": -7.8}, "range_in_decades": 5.1, "H's_rate_over_D's": 1.3}, "400 °C": {"prefactor_THz": 26.0, "log10_of_the_rate_per_second": {"r²SCAN": -1.8, "HSE06": -3.1, "DD-PBE0": -3.0, "HISS": -5.7, "HSE06, relaxed": -3.1}, "range_in_decades": 4.0, "H's_rate_over_D's": 1.3}}}]}], "note_on_the_runs": "A run of rough relaxations has up to four, with the time of all and the steps of the longest.", "run_times": ["rough r²SCAN relaxations of a search, in our DFT code, 9 runs (150 atoms): 395 to 968 s each on 4 vCPUs (AMD EPYC, Intel Xeon).", "rough r²SCAN bands, with their saddles and descents, in our DFT code, 8 runs (150 atoms): 220 to 5,070 s each on 4 vCPUs (AMD EPYC, Intel Xeon).", "r²SCAN saddle search and single point, in our DFT code, 3 runs (150 atoms): 171 to 667 s each on 8 vCPUs (AMD EPYC, Intel Xeon).", "single points in HSE06, DD-PBE0, HISS, with the search for lower states, in our DFT code, 4 runs (150 atoms): 524 to 775 s each on 16 vCPUs (AMD EPYC).", "HSE06 saddle search and single point, in our DFT code, 2 runs (150 atoms): 575 to 736 s each on 16 vCPUs (AMD EPYC).", "r²SCAN relaxation and single point, in our DFT code, 2 runs (150 atoms): 113 to 545 s each on 8 vCPUs (AMD EPYC, Intel Xeon).", "HSE06 relaxation and single point, in our DFT code, 2 runs (150 atoms): 345 to 386 s each on 16 vCPUs (AMD EPYC).", "the whole cell's rough r²SCAN force constants, by finite differences, in our DFT code, 3 runs (150 atoms): 140 to 153 s each on one H100."]}